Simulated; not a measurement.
{"formula": "Pt3As2", "space_group": "Ibam", "property": "plasma frequency and Fermi velocity", "method": {"name": "r²SCAN", "program": "The DFT code and BoltzTraP2 26.3.1", "known_error": "In our tests on 28 metals, its plasma frequencies missed the measured ones by 13% in the median and were mostly too high, most of all in the magnets Fe and FeSn, at 1.7 and 2.6 times the measured."}, "notes": ["BoltzTraP2 interpolated the bands from 10893 irreducible k-points. The sums over the Fermi surface are at 300 K, without spin–orbit coupling. The plasma frequency is Drude's, unscreened. All electrons are taken to have one mean free path λ, which isn't calculated. Correlations that make electrons heavier are left out."], "structure": {"cell": {"a": 6.147, "b": 10.527, "c": 5.219}, "sites": [["Pt", "4a", 0, 0, 0.25], ["Pt", "8j", 0.1128, 0.3838, 0], ["As", "8j", 0.2292, 0.1559, 0]], "relaxed_in": "r²SCAN", "starting_structure": "a guess, made by putting other elements into another crystal's structure, and relaxing or resizing it with learned potentials"}, "values": {"plasma_frequency_eV": 3.62, "rms_fermi_velocity_1e5_m_per_s": 5.65, "resistivity_times_mean_free_path_1e-16_ohm_m2": 22.8, "lowest_plasma_frequency_eV": 3.29, "highest_plasma_frequency_eV": 3.83, "resistivity_times_mean_free_path_along_best_axis_1e-16_ohm_m2": 19.6, "resistivity_times_mean_free_path_along_worst_axis_1e-16_ohm_m2": 27.7}, "ground_state": {"method": "r²SCAN", "program": "dft", "energy_above_hull_meV_per_atom": 59, "magnetic_order": "none"}, "notes_on_the_results": {"notes": ["The plasma frequency is 3.83 eV along c, 3.73 along b and 3.29 along a, with a root mean square of 3.62. On their own k-mesh, these sums have 0.27 states per eV and atom at the Fermi level.", "The resistivity times λ is 19.6 × 10⁻¹⁶ Ω m² along c, 22.4 along b and 27.7 along a, with a harmonic mean of 22.8."]}, "run_times": {"this_property": ["r²SCAN single point with band energies (10 atoms, 256 k-points, bands at 84 k-points): 25 s on 4 vCPUs (AMD EPYC).", "r²SCAN single point with band energies, 21 runs (10 atoms, 256 k-points): from 11 s (bands at 320 k-points) to 38 s (bands at 1,210 k-points) on 16 vCPUs (AMD EPYC), summing to 9.5 min.", "BoltzTraP2, band interpolation and Boltzmann transport, 4 runs (10 atoms): from 5 s (4 bands, 84 irreducible k-points) to 12 s (5 bands, 1,352 irreducible k-points) on 4 vCPUs (Intel Xeon), summing to 28 s.", "BoltzTraP2, band interpolation and Boltzmann transport, 2 runs (10 atoms, 5 bands): 1.8 min (3,596 irreducible k-points) and 12 min (10,893 irreducible k-points) on 32 vCPUs (AMD EPYC).", "Together these used 9.9 vCPU-hours."]}}